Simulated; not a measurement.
{"formula": "LaPd4Cu", "space_group": "P-6m2", "property": "orbital make-up of the electronic states", "method": {"name": "r²SCAN, with Löwdin's projections of the states", "program": "our DFT code", "known_error": "In our tests on 61 crystals, our DFT code and VASP agreed within 0.05 eV on a centre and 1 point on a share nine times in ten, but another choice of orbitals often changes a share by 10 to 60% of itself, and typically moves a centre by 0.1 eV, or by 0.3 for an early metal's d and 0.7 for a metal's p."}, "notes": ["Our DFT code projects the states on free atoms' orbitals, made orthogonal by Löwdin's method, and our own script averages over energy, so counts and shares are approximate.", "A shell's centre is the mean energy of the middle 80% of its filled states, over all its element's atoms, and its marks are the means around their 10% and 90% points. Its count includes its share of the bonds, so a formally empty shell has one too.", "Energies are from the Fermi level, and states are counted down to −12 eV, or −17 for La 5d. A shell may have gaps between its marks, so its centre is a mean and needn't be a level. Weight in a distant band can pull a mark far out, and the centre too.", "Densities of states are of both spins, and are converged to about 5%, except beside narrow peaks and in dips. Those at the Fermi level are averaged over about 0.1 eV, so beside a steep edge they take in its tail.", "The rest of the states lies in shells that aren't named, such as most elements' outer s, or in no orbital, as between the atoms. Most metals' empty p shells aren't projected on, so their neighbours' counts and shares take in part of that weight.", "The d shell of La is wide enough to take in part of the neighbours' states, so its weight in the filled states and at the Fermi level can be too high.", "The f shell of La is empty in the free atom, so its count is mixed in from other states, and its weight in the filled states and at the Fermi level depends much on the projection."], "values": {"filled_shells": {"La 5d": {"electrons_per_atom": 1.9, "centre_eV": -2.8, "lower_mark_eV": -4.7, "upper_mark_eV": -0.9}, "La 4f": {"electrons_per_atom": 0.2, "centre_eV": -2.11, "lower_mark_eV": -4.0, "upper_mark_eV": -0.5}, "Pd 4d": {"electrons_per_atom": 9.3, "centre_eV": -2.74, "lower_mark_eV": -4.5, "upper_mark_eV": -0.9}, "Cu 3d": {"electrons_per_atom": 9.7, "centre_eV": -2.49, "lower_mark_eV": -3.8, "upper_mark_eV": -1.5}}, "states_at_the_fermi_level_per_eV_per_atom": 0.45, "mean_states_per_eV_per_atom_in_ranges_from_the_fermi_level": {"−1.5 to 0 eV": 1.1, "−0.3 to 0 eV": 0.69, "0 to 0.3 eV": 0.38, "0 to 1.5 eV": 0.4}, "shares_at_the_fermi_level_percent": {"Pd 4d": 61, "La 5d": 9, "Cu 3d": 3, "La 4f": 2, "the rest": 25}, "states_at_the_fermi_level_per_eV_per_atom_of_its_element": {"La 5d": 0.23, "La 4f": 0.048, "Pd 4d": 0.42, "Cu 3d": 0.083}}, "structure": {"cell": {"a": 5.363, "c": 4.317}, "sites": [["La", "1a", 0, 0, 0], ["Pd", "1c", "1/3", "2/3", 0], ["Pd", "3k", 0.5022, 0.4978, 0.5], ["Cu", "1e", "2/3", "1/3", 0]], "relaxed_in": "r²SCAN", "starting_structure": "a guess, made by putting other elements into another crystal's structure, and relaxing or resizing it with learned potentials"}, "ground_state": {"method": "r²SCAN", "program": "our DFT code", "energy_above_hull_meV_per_atom": 41, "magnetic_order": "none"}, "notes_on_the_results": {"notes": ["Within 1.5 eV of the Fermi level the density of states, per eV and atom and averaged over about 0.1 eV, is highest (2.25) at the lower end of that range. Within 1.5 eV of the Fermi level it is lowest (0.32) at +1.10 eV.", "The remaining notes are on the crystal's structure and ground state.", "The crystal lies 41 meV per atom above another structure of this formula, one built by analogy with a form of NdNi₄Cu, in space group Cmmm."]}, "run_times": {"this_property": ["Our DFT code, r²SCAN single point with density of states (6 atoms, 8×8×8 k-mesh, 2,940-point k-mesh for the density of states): 83 s on 4 vCPUs (Intel Xeon)."]}}